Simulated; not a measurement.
{"property": "local vibrational modes of a defect", "host": "zinc-blende InP", "formula": "InP", "defect": "N on a site of P paired with O on a site of P", "symbol": "N_P–O_P", "charge": "+1", "space_group_of_the_host": "F-43m", "series": ["Local modes of N on a site of P paired with another defect, in zinc-blende InP", "Local modes of N_P–O_P in zinc-blende InP, by charge", "Local modes of N_P–O_P(+1) across hosts"], "method": "Every value is calculated by DFT, and not measured, in the plane-wave PAW program VASP 6.6.1, and is in the meta-GGA r²SCAN unless it's under another method's name. The cell has 64 sites, on the lattice of r²SCAN in our DFT code, with a shifted 2×2×2 k-mesh, a cutoff of 500 eV and the PAW files In_d, N_GW_new, O_GW_new and P_GW. Its charge has a uniform background, and its forces no correction for that. Each run began with a rough one in PBEsol, from neutral atoms, whose mismatch in charge can set off a BRMIX warning there. The form and spin that it starts from were the lowest at this charge in HSE06, in a search of many sites, shapes and spins in our DFT code, on an earlier build, in which this charge is stable for some Fermi levels. That leaves out states whose carrier spreads into the host's bands. Such a search misses a lower form in about 4% of cases. r²SCAN relaxed that start, and moved each light atom (N#1 and O#2) by ±0.02 Å along three axes. The other force constants began as the perfect supercell's in r²SCAN, with guessed springs for new bonds. Those that a local mode needs were then calculated, by further moves along it, until at least 95% of it lay along calculated moves. That analysis is by our own code. To compare methods, r²SCAN, the screened hybrid HSE06 and the GGAs PBEsol and RPBE were each set to relax the defect in a cell of 64 sites with one k-point, and to move it there along the highest of those modes, up to three (only the highest of a degenerate set), allowing for a small change in their shape. All keep that one lattice. Each method's own would change its values. There is no dispersion term, spin–orbit coupling, temperature or zero-point expansion of the lattice.", "lab_check": "For modes of heavier atoms, r²SCAN passed a check against 45 measured lines in semiconductors, with none in an oxide. It found no mode for one. Its harmonic values of the rest were 2.0% off on average and 9% at worst, and its changes between defects in one host were 8% off, with the right sign in 269 of the 270 that were over 3%. HSE06 was about 2% off, and PBEsol and RPBE 3 to 4% too low. Over both H and heavier atoms, 45 isotope shifts were 4.6% off. Most of the measured lines were read in abstracts, reviews and tables, and no mode in a gap of the host's bands was among them.", "known_error": "No larger cell was tried in this host. In silicon, a cell of this size with this k-mesh mostly gave wavenumbers up to 3% lower than one of 216 sites, and another structure for H beside Pt or Ag. Harder PAW files at 950 eV changed 115 defects' modes by 0.5% on average and 7% at most. Moving every atom changed three defects' by at most 0.2%. A mode near a band's edge can count as local in one cell and not in another, and one can be missed if it's weakly localised, above all in a gap, or if it lies mostly on a displaced neighbour. Under 1,000 cm⁻¹ HSE06's values, which come from its forces, are now and then rough. ", "definitions": "A local mode here lies outside the perfect crystal's phonon bands (over 1% above their top, or in a gap and 2.5% clear of them), and has at least 30% of its kinetic energy on the light atoms and their neighbours. The defect's other atoms may have modes of their own, which are given apart, and only where they were calculated and lie over 2% above the bands. The point group is that of the atoms within about 3 Å of the defect, to 0.05 Å. Modes that it makes degenerate are given as one, at their mean, since the cell's shape and its k-points can split them, and can lower the point group too. Wavenumbers are harmonic unless they're called anharmonic, and are for each element's commonest isotope. Whether a mode shows in infrared absorption or Raman scattering isn't calculated. A light atom's force constants and own wavenumbers are with every other atom held, along its three principal axes, and aren't lines of a spectrum. Its quartiles are those of the wavenumbers among which its kinetic energy along that axis is shared once all atoms move. Inside the host's bands these are rough, since they rest mostly on the perfect crystal's force constants, and are no sharp lines. A small v is a vacancy.", "notes": ["In the search r²SCAN preferred a somewhat different structure, so in r²SCAN this one may be metastable.", "In the run with a net spin of 2 μB the energy stopped changing before the density was self-consistent, so that energy is rough.", "RPBE has no value for a mode that may mix strongly with others in that method, or that it found unstable."], "structure_in_r²SCAN": {"shape": "One N lies on a 4-fold site of P, with 4 In at 2.17 to 2.30 Å. One O lies 0.43 Å from a 4-fold site of P, with 3 In at 2.21 Å. Those two atoms are 4.63 Å apart.", "point_group": "Cs", "atoms_Å": {"N#1": "0.000 0.000 0.000", "O#2": "3.267 -3.265 -0.265", "In#3": "1.108 -1.107 1.503", "In#4": "4.412 -4.410 1.240", "In#5": "4.403 -1.746 -1.403", "In#6": "1.747 -4.399 -1.404", "In#7": "-1.266 -1.359 -1.314", "In#8": "1.359 1.265 -1.315", "In#9": "-1.341 1.342 1.304"}, "largest_force_left_eV/Å": 0.006}, "electrons_in_r²SCAN": {"net_spin_μB": 0, "least_gap_within_one_spin_at_the_k_point_eV": 1.41, "energies_of_other_net_spins_above_it_unrelaxed_with_64_sites_and_one_k_point_eV": {"2 μB": 1.42}}, "top_of_the_host's_phonon_bands_in_r²SCAN": "341 cm⁻¹, from the force constants of a perfect cell of 216 sites. Those lack the long-range field of the longest longitudinal optical waves, which may lie higher, or in a gap. Without that field a gap among the optical bands can also close, and a mode in it then isn't listed.", "local_modes": [{"r²SCAN_wavenumber_cm⁻¹": 488, "degeneracy": 1, "lies": "43% above the host's phonon bands", "motion": "It mainly stretches In#3–N#1.", "shares_of_its_kinetic_energy": {"N#1": 0.94, "In#3": 0.04}, "moves_for_a_longest_of_1": {"N#1": "-0.39 0.38 -0.84", "In#3": "0.03 -0.03 0.05"}, "changes_of_bonds_with_those_moves": {"N#1–In#3": 1.04, "N#1–In#7": -0.49, "N#1–In#8": -0.48}, "direction_of_N#1's_move": "22° from a ⟨111⟩ direction", "isotopes_in_r²SCAN": [{"change": "¹⁵N in place of ¹⁴N at N#1", "wavenumber_cm⁻¹": 472, "shift_cm⁻¹": -15.5}], "by_method_with_64_sites_and_one_k_point_cm⁻¹": {"r²SCAN": 481, "HSE06": 499, "PBEsol": 470, "RPBE": 468}, "methods'_range_as_%_of_their_mean": 6.4}, {"r²SCAN_wavenumber_cm⁻¹": 425, "degeneracy": 1, "lies": "25% above the host's phonon bands", "shares_of_its_kinetic_energy": {"N#1": 0.94}, "moves_for_a_longest_of_1": {"N#1": "0.70 0.71 0.00"}, "changes_of_bonds_with_those_moves": {"N#1–In#7": 0.86, "N#1–In#8": -0.85}, "direction_of_N#1's_move": "0° from a ⟨110⟩ direction", "isotopes_in_r²SCAN": [{"change": "¹⁵N in place of ¹⁴N at N#1", "wavenumber_cm⁻¹": 412, "shift_cm⁻¹": -13.4}], "by_method_with_64_sites_and_one_k_point_cm⁻¹": {"r²SCAN": 427, "HSE06": 431, "PBEsol": 420, "RPBE": 421}, "methods'_range_as_%_of_their_mean": 2.7}, {"r²SCAN_wavenumber_cm⁻¹": 399, "degeneracy": 1, "lies": "17% above the host's phonon bands", "motion": "It's shared by N#1 and O#2.", "shares_of_its_kinetic_energy": {"N#1": 0.6, "O#2": 0.32}, "moves_for_a_longest_of_1": {"N#1": "0.60 -0.59 -0.54", "O#2": "-0.28 0.29 -0.55"}, "changes_of_bonds_with_those_moves": {"N#1–In#3": -0.26, "N#1–In#7": -0.35, "N#1–In#8": -0.36, "N#1–In#9": 1.04, "O#2–In#4": 0.71, "O#2–In#5": -0.36, "O#2–In#6": -0.34}, "direction_of_N#1's_move": "3° from a ⟨111⟩ direction", "isotopes_in_r²SCAN": [{"change": "¹⁵N in place of ¹⁴N at N#1", "wavenumber_cm⁻¹": 394, "shift_cm⁻¹": -4.6}, {"change": "¹⁸O in place of ¹⁶O at O#2", "wavenumber_cm⁻¹": 396, "shift_cm⁻¹": -2.6}], "by_method_with_64_sites_and_one_k_point_cm⁻¹": {"r²SCAN": 397, "HSE06": 405, "PBEsol": 388}, "methods'_range_as_%_of_their_mean": 4.2}, {"r²SCAN_wavenumber_cm⁻¹": 392, "degeneracy": 1, "lies": "15% above the host's phonon bands", "shares_of_its_kinetic_energy": {"O#2": 0.9}, "moves_for_a_longest_of_1": {"N#1": "0.06 -0.01 -0.03", "O#2": "-0.68 -0.73 0.05", "In#5": "0.03 0.04 -0.01"}, "changes_of_bonds_with_those_moves": {"O#2–In#5": 0.93, "O#2–In#6": -0.86}, "direction_of_O#2's_move": "3° from a ⟨110⟩ direction", "isotopes_in_r²SCAN": [{"change": "¹⁸O in place of ¹⁶O at O#2", "wavenumber_cm⁻¹": 372, "shift_cm⁻¹": -19.9}]}, {"r²SCAN_wavenumber_cm⁻¹": 389, "degeneracy": 1, "lies": "14% above the host's phonon bands", "motion": "It's shared by N#1 and O#2.", "shares_of_its_kinetic_energy": {"O#2": 0.6, "N#1": 0.33}, "moves_for_a_longest_of_1": {"N#1": "-0.46 0.46 0.45", "O#2": "-0.45 0.32 -0.83", "In#4": "0.02 -0.02 0.04"}, "changes_of_bonds_with_those_moves": {"N#1–In#3": 0.17, "N#1–In#7": 0.3, "N#1–In#8": 0.3, "N#1–In#9": -0.82, "O#2–In#4": 1.02, "O#2–In#5": -0.44, "O#2–In#6": -0.61}, "direction_of_O#2's_move": "22° from a ⟨111⟩ direction", "isotopes_in_r²SCAN": [{"change": "¹⁵N in place of ¹⁴N at N#1", "wavenumber_cm⁻¹": 381, "shift_cm⁻¹": -7.7}, {"change": "¹⁸O in place of ¹⁶O at O#2", "wavenumber_cm⁻¹": 371, "shift_cm⁻¹": -17.7}]}, {"r²SCAN_wavenumber_cm⁻¹": 227, "degeneracy": 1, "lies": "in the gap between the host's phonon bands, from 179 to 295 cm⁻¹", "shares_of_its_kinetic_energy": {"O#2": 0.77, "In#4": 0.06, "In#5": 0.05, "In#6": 0.05}, "moves_for_a_longest_of_1": {"O#2": "-0.59 0.58 0.56", "In#4": "0.07 -0.07 0.02", "In#5": "0.07 0.01 -0.06", "In#6": "-0.01 -0.07 -0.06"}, "changes_of_bonds_with_those_moves": {"O#2–In#4": 0.31, "O#2–In#5": 0.27, "O#2–In#6": 0.26}, "direction_of_O#2's_move": "1° from a ⟨111⟩ direction", "isotopes_in_r²SCAN": [{"change": "¹⁸O in place of ¹⁶O at O#2", "wavenumber_cm⁻¹": 217, "shift_cm⁻¹": -9.9}]}], "light_atoms_in_r²SCAN": [{"atom": "N#1", "neighbours_Å": {"In#3": 2.171, "In#7": 2.275, "In#8": 2.275, "In#9": 2.302}, "principal_axes": [{"axis": "0.38 -0.38 0.84", "force_constant_eV/Å²": 11.6, "own_wavenumber_cm⁻¹": 475, "quartiles_cm⁻¹": [490, 490, 490]}, {"axis": "0.70 0.71 0.00", "force_constant_eV/Å²": 8.88, "own_wavenumber_cm⁻¹": 415, "quartiles_cm⁻¹": [430, 430, 430]}, {"axis": "0.60 -0.59 -0.54", "force_constant_eV/Å²": 7.65, "own_wavenumber_cm⁻¹": 385, "quartiles_cm⁻¹": [390, 400, 400]}]}, {"atom": "O#2", "neighbours_Å": {"In#4": 2.211, "In#5": 2.213, "In#6": 2.213}, "principal_axes": [{"axis": "-0.22 0.55 -0.80", "force_constant_eV/Å²": 8.52, "own_wavenumber_cm⁻¹": 381, "quartiles_cm⁻¹": [390, 390, 400]}, {"axis": "0.78 0.59 0.20", "force_constant_eV/Å²": 8.47, "own_wavenumber_cm⁻¹": 380, "quartiles_cm⁻¹": [390, 390, 390]}, {"axis": "0.59 -0.58 -0.56", "force_constant_eV/Å²": 2.75, "own_wavenumber_cm⁻¹": 216, "quartiles_cm⁻¹": [230, 230, 230]}]}], "bonds_by_method_with_64_sites_and_one_k_point_Å": {"N#1–In#3": {"r²SCAN": 2.169, "HSE06": 2.157, "PBEsol": 2.169, "RPBE": 2.19}, "mean from O#2 to In#4, In#5 and In#6": {"r²SCAN": 2.21, "HSE06": 2.203, "PBEsol": 2.209, "RPBE": 2.242}}, "host_crystal": {"primitive_cell_Å": ["2.9534 -2.9534 0.0000", "-2.9534 0.0000 -2.9533", "2.9534 2.9534 0.0000"], "supercell_matrices": {"64 sites": [[-2, -4, -2], [-2, 0, 2], [-2, 0, -2]]}}, "run_times": ["r²SCAN relaxation, force constants and local modes, in VASP, in the small cell, on a 2×2×2 k-mesh (64 atoms): 8,418 s on 32 vCPUs (AMD EPYC).", "r²SCAN relaxation and displacements, in VASP, in the small cell (64 atoms): 1,604 s on 16 vCPUs (AMD EPYC).", "HSE06 relaxation and displacements, in VASP, in the small cell (64 atoms): 3,003 s on 32 vCPUs (Intel Xeon).", "PBEsol relaxation and displacements, in VASP, in the small cell (64 atoms): 688 s on 16 vCPUs (Intel Xeon).", "RPBE relaxation and displacements, in VASP, in the small cell (64 atoms): 825 s on 16 vCPUs (AMD EPYC).", "r²SCAN single point at another spin, in VASP, in the small cell (64 atoms): 206 s on 16 vCPUs (AMD EPYC)."]}